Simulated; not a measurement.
{"title": "Diffusion of Sb through NbC, as an interstitial", "series": ["Guests in NbC, between the sites", "Sb in conducting carbides, between the sites"], "method": "Plane-wave PAW DFT in our DFT code, in a neutral periodic cell of the ideal crystal, of fixed size, at 0 K, with no zero-point energy or spin–orbit coupling. The learned potentials PET-MAD-S 1.6 and PET-OMat-S 1.0 proposed starting structures, and give none of the values. r²SCAN relaxed them with quicker settings: a 2×2×2 k-mesh, a smearing of 0.2 eV, coarser grids, larger cores for a host's late metals, and plane waves that fade out around 390 eV. r²SCAN's energies are single points at those structures, on a 5×5×5 mesh (interpolated from a coarser one) with that cutoff at 390 eV and a search for lower electronic and magnetic states, and are extrapolated from a smearing of 0.1 eV to none. PBEsol, RPBE and optB86b-vdW gave single points on the coarse mesh, with spin only where r²SCAN has moments and with those structures stretched to each one's own lattice, and take r²SCAN's correction for the mesh.", "search": "As the barrier was high, each potential led a search of its own. In the one that is kept, the potential found 24 forms and tried 220 paths between them. Over both, r²SCAN made 67 relaxations, screened the saddles that could matter by single points, and made 42 climbing-image elastic bands, from bent starts. No saddle's vibrations were calculated. The search lets the guest push out a host atom that stays near, but adds no other defect to the ideal crystal. This is diffusion through the perfect lattice, while in a real film grain boundaries are often much faster.", "definitions": "The migration barrier is the highest saddle of the lowest path found on which the guest can travel without end, over the defect's lowest form. The highest saddle over the guest's own element is the solution energy plus the barrier. The guest comes from rhombohedral Sb. The host's formation energy takes its carbon from diamond. A relaxation volume is by how much the defect would swell a free crystal, and directions are on the conventional cell's three axes.", "known_errors": "Interstitials' barriers in compounds haven't been checked against measurements. In tests, a final mesh 1.6 times as dense moved 9 barriers by 0.01 eV on average (0.4% of their size, and 0.03 eV at most), and 21 vacancies' formation energies by 0.03 eV on average (1.4% of their size, and 0.13 eV at most). Cells of twice the size moved 14 barriers by 0.09 eV on average (3.0% of their size, and 0.39 eV at most), and 12 vacancies' formation energies by 0.07 eV on average (2.3% of their size, and 0.29 eV at most). VASP in our DFT code's place moved 7 barriers by 0.01 eV on average (0.3% of their size, and 0.02 eV at most), and 4 vacancies' formation energies by 0.01 eV on average (0.3% of their size, and 0.02 eV at most). The search can miss a lower path or form. Of 53 routes that a test searched again, twice as hard and with other potentials, 4 ended with a saddle or a resting form over 0.1 eV lower, and 2 with one that much higher, by up to 23% of the barrier. ", "host": {"name": "NbC", "structure": "rock salt", "space_group": "Fm-3m (225)", "r²SCAN lattice constants, Å": [4.482, 4.482, 4.482], "r²SCAN bulk modulus, GPa": 311, "supercell": "128 sites, at least 12.68 Å from their images", "formation energy, eV per atom": {"r²SCAN": -0.69, "PBEsol": -0.63, "RPBE": -0.61, "optB86b-vdW": -0.65}, "r²SCAN mean Bader charges, e": {"Nb": 1.85, "C": -1.85}, "r²SCAN chemical potentials, in eV from the pure elements'": {"Nb-rich (where C vacancies cost nothing)": {"Nb": -1.32, "C": -0.06}, "C-rich": {"Nb": -1.38, "C": 0.0}}}, "values": {"migration barrier, eV": {"r²SCAN": 4.27, "PBEsol": 4.55, "RPBE": 4.16, "optB86b-vdW": 4.34}, "solution energy, eV": {"r²SCAN": 11.44, "PBEsol": 11.1, "RPBE": 11.03, "optB86b-vdW": 11.21}, "highest saddle over the guest's own element, eV": {"r²SCAN": 15.72, "PBEsol": 15.65, "RPBE": 15.19, "optB86b-vdW": 15.55}, "directions": "That barrier is for travel in all three dimensions.", "with the guest never resting on a host atom's site": {"lowest such form over the lowest of all, eV": {"r²SCAN": 2.9, "PBEsol": 3.39, "RPBE": 3.09, "optB86b-vdW": 3.22}, "migration barrier from that form, eV": {"r²SCAN": 1.58, "PBEsol": 1.49, "RPBE": 1.36, "optB86b-vdW": 1.41}}, "agreement": "r²SCAN, PBEsol, RPBE and optB86b-vdW put the migration barrier from 4.16 to 4.55 eV, a spread of 9% of r²SCAN's value."}, "rates": {"about": "Each is log₁₀ of a rate in s⁻¹, as ν exp(−E/kT) with that functional's energy. ν is 6.2 THz, the frequency in a sine-shaped well of the limiting hop's r²SCAN height, length and mass. That leaves out the entropy and the number of equivalent hops, which can add two or more decades, and an error of 0.1 eV is 0.75 decades at 400 °C.", "one interstitial's passages over the highest saddle": {"100 °C": {"r²SCAN": -44.9, "PBEsol": -48.7, "RPBE": -43.4, "optB86b-vdW": -45.8}, "400 °C": {"r²SCAN": -19.2, "PBEsol": -21.3, "RPBE": -18.3, "optB86b-vdW": -19.7}, "800 °C": {"r²SCAN": -7.3, "PBEsol": -8.6, "RPBE": -6.7, "optB86b-vdW": -7.6}}}, "the lowest form, in r²SCAN": {"form": "The guest is on a site of C, 0.15 Å from its centre. An atom of C (4.1 Å from the guest) lies off the sites, 1.35 Å from an atom of C.", "guest's nearest atoms' distances, Å": {"Nb": [2.53, 2.54, 2.55, 2.56, 2.56, 2.61], "C": [3.05, 3.05, 3.11, 3.12, 3.18, 3.2, 3.2, 3.23, 3.27, 3.27]}, "guest's Bader charge, e": -0.69, "guest's Bader volume, Å³": 19.3, "guest's moment, μB": 0.0, "relaxation volume, Å³": 30.9, "atoms around the guest (x y z from it, Å)": "Nb 0.01 2.53 -0.16; Nb -2.53 -0.01 -0.14; Nb 0.24 -0.25 2.53; Nb 2.55 -0.02 -0.22; Nb 0.01 -2.55 -0.21; Nb 0.01 -0.02 -2.61; C 0.02 2.20 2.11; C -2.20 -0.03 2.11; C 2.37 0.05 2.01; C -0.07 -2.38 2.01; C -2.25 2.24 -0.15; C 2.27 2.25 -0.15; C -2.25 -2.27 -0.15; C 2.27 -2.28 -0.22; C 0.01 2.23 -2.38; C -2.24 -0.01 -2.38; C 2.26 -0.01 -2.42; C 0.00 -2.27 -2.41"}, "the highest saddle, in r²SCAN": {"on a hop in which": "an atom of C moves 2.11 Å and the guest moves 1.96 Å", "guest's nearest atoms' distances, Å": {"C": [2.09, 2.29, 2.42, 2.42], "Nb": [2.41, 2.41, 2.47]}, "guest's Bader charge, e": 0.56, "guest's Bader volume, Å³": 14.6, "guest's moment, μB": 0.0, "relaxation volume, Å³": 32.2, "atoms around the guest (x y z from it, Å)": "C -1.44 -0.47 -1.44; C 1.58 -0.53 1.58; Nb -1.01 -0.75 2.05; Nb 2.05 -0.75 -1.01; C -0.75 1.70 1.55; C 1.55 1.70 -0.75; Nb -0.97 2.05 -0.97; Nb 1.61 1.81 1.61; Nb -0.76 -2.71 -0.76; Nb -3.19 -0.54 -0.54; Nb -0.54 -0.54 -3.19; C 1.56 -2.79 -0.74; C -0.74 -2.79 1.56; C -3.06 -0.52 1.61; C 1.61 -0.52 -3.06"}, "path": {"about": "Energies here are r²SCAN's with the quicker settings, over form A, which is the lowest with the final ones. These hops can be repeated without end, and each round advances the guest by 3.17 Å along [0 1 1] on average.", "forms": {"A": {"energy, eV": 0.0, "form": "The guest is on a site of C, 0.15 Å from its centre. An atom of C (4.1 Å from the guest) lies off the sites, 1.35 Å from an atom of C."}, "B": {"energy, eV": -0.01, "form": "The guest is on a site of C, 0.18 Å from its centre. An atom of C (3.0 Å from the guest) lies off the sites, 1.47 Å from an atom of C."}, "C": {"energy, eV": 0.46, "form": "The guest is on a site of C, 0.17 Å from its centre. An atom of C (3.2 Å from the guest) lies off the sites, 1.38 Å from an atom of C."}, "D": {"energy, eV": 0.02, "form": "The guest is on a site of C, 0.1 Å from its centre. An atom of C (2.1 Å from the guest) lies off the sites, 1.34 Å from an atom of C."}, "E": {"energy, eV": 2.86, "form": "The guest lies off the sites, 1.94 Å from the nearest."}}, "hops": [{"from": "B", "to": "C", "in which": "an atom of C moves 0.4 Å and an atom of C moves 0.37 Å", "top, eV": 0.47}, {"from": "C", "to": "D", "in which": "an atom of C moves 1.44 Å", "top, eV": 0.51}, {"from": "D", "to": "E", "in which": "an atom of C moves 2.11 Å and the guest moves 1.96 Å", "top, eV": 4.15}, {"from": "E", "to": "D", "in which": "an atom of C moves 2.11 Å and the guest moves 1.96 Å", "top, eV": 4.15}, {"from": "D", "to": "C", "in which": "an atom of C moves 1.44 Å", "top, eV": 0.51}, {"from": "C", "to": "B", "in which": "an atom of C moves 0.4 Å and an atom of C moves 0.37 Å", "top, eV": 0.47}]}, "notes_on_the_results": {"doubts": ["In PBEsol and RPBE, unlike r²SCAN, this ideal crystal would gain by forming vacancies or its elements at any chemical potentials, so they have no values at the limits. In PBEsol that may come only from a slight distortion of the perfect supercell."]}, "run_times": ["r²SCAN relaxation of the perfect supercell, in our DFT code (128 atoms): 99 s on 16 vCPUs (AMD EPYC).", "r²SCAN single points at the full cutoff, on the fine mesh with a search for lower electronic states, and on the coarse mesh, in our DFT code (128 atoms): 658 s on 16 vCPUs (AMD EPYC).", "single points in PBEsol, RPBE, optB86b-vdW, in our DFT code (128 atoms): 96 s on 8 vCPUs (AMD EPYC).", "relaxations of a reference crystal or molecule in each functional, in our DFT code, 8 runs (1 to 8 atoms): 4 to 56 s each on 8 vCPUs (AMD EPYC).", "a search for forms and paths with the learned potential PET-OMat-S 1.0, which only proposes structures (129 atoms): 1,421 s on 8 vCPUs (AMD EPYC).", "a stretch of the search for the lowest path, which is many r²SCAN relaxations and elastic bands, in our DFT code, 2 runs (129 atoms): 250 to 945 s each on one H100.", "a search for forms and paths with the learned potential PET-MAD-S 1.6, which only proposes structures (129 atoms): 6,333 s on 8 vCPUs (Intel Xeon).", "r²SCAN single points at the full cutoff, on the fine mesh with a search for lower electronic states, and on the coarse mesh, in our DFT code, 7 runs (129 atoms): 25 to 38 s each on one H100.", "single points in PBEsol, RPBE, optB86b-vdW, in our DFT code (129 atoms): 34 s on one H100."]}